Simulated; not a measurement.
{"material": "R-3m CuAlO₂(01-12) on I-42d CuAlTe₂(110)", "family": "junctions of semiconductors and insulators", "design": {"substrate": "CuAlTe2", "film": "CuAlO2", "fit": 1}, "method": "One abrupt interface between two stoichiometric slabs in vacuum, at 0 K, with the film strained to the substrate. Indices are on the axes of each space group's standard setting. Each crystal was relaxed beforehand in r²SCAN+rVV10 in VASP. The learned potential PET-MAD ranked its faces and endings, and with D3 chose the arrangement, and but for magnetic metals and some other magnets set the film's thinning and inner displacements and each slab's far face, which DFT holds as they are. r²SCAN+rVV10 in our DFT code (PAW, 480 eV, dipole correction) relaxed up to 6 Å on each side of the interface, and the same atoms of each slab alone, for up to three pairs of endings. The values are those of the pair with the highest work of separation less the cost of its two cuts, which is the potential's less what the bare slabs gain in DFT. Band edges are those of the unstrained bulk crystals in HSE06, plus any spin–orbit shift from r²SCAN in VASP, lined up by the atoms' potentials in each slab's middle, and followed to the interface along any field there.", "check_against_measurements": {"summary": "The valence offsets were compared with published measurements on 103 pairs, whatever face was measured, and the conduction offsets on 40, many of them derived from measured gaps. They were 0.91 and 0.93 eV off (root mean square). Half of the valence offsets were within 0.38 eV, but 19 missed by over 1 eV, and the worst by 3.9 eV. Sorted afterwards, those with a face that is said to be made neutral by a partly filled plane, or with a warning of a field, did no better than predicting no change, and those with a gap of over 6 eV were about 1.2 eV off. The work and the dipole are unchecked. About a fifth of the library was added after this comparison: most of its magnets, ordered alloys and semimetals, every crystal of over 24 atoms, and those with Pr, Nd or a noble gas.", "properties": {"valence offset": {"bar": "missed, with a mean error in a change of 0.92 eV, against a bar of 0.35 and 1.76 for predicting no change", "least_change_taken_as_resolved": "0.95 eV"}, "conduction offset": {"bar": "missed, with a mean error in a change of 0.70 eV, against a bar of 0.35 and 1.42 for predicting no change", "least_change_taken_as_resolved": "0.95 eV"}}}, "known_limit": "Our DFT code often warns that a k-mesh, which is shifted off Γ, lacks the crystal's symmetry. For 107 bulk crystals with that warning, the HSE06 gaps were within 0.1 eV of VASP's. Its effect on the slabs is untested.", "warnings": ["Nothing tests how far the two crystals would react in time, or whether this interface could be grown. Other faces, endings or oxygen contents can give very different values."], "substrate": {"formula": "CuAlTe2", "space_group": "I-42d", "lattice_lengths_A": [6.017, 6.017, 11.96], "face": "(110)", "cells_in_the_ending": 1, "outer_planes_before_relaxing": "CuAlTe₂, CuAlTe₂ at 2.2 Å", "on_the_relaxed_bare_face": "each element's outermost atom lies at a depth of 0.0 Å for Te, 1.0 Å for Cu and 1.1 Å for Al", "hse06_gap_eV": 2.11, "r2scan_rvv10_gap_without_spin_orbit_coupling_eV": 1.69, "spin_orbit_coupling_included": true, "bare_ionisation_energy_eV": 5.32, "bare_electron_affinity_eV": 3.21}, "film": {"formula": "CuAlO2", "space_group": "R-3m", "lattice_lengths_A": [2.834, 2.834, 16.945], "face": "(01-12)", "cells_in_the_ending": 1, "outer_planes_before_relaxing": "O, CuAl at 0.5 Å, O at 1.0 Å, O at 2.4 Å", "on_the_relaxed_bare_face": "each element's outermost atom lies at a depth of 0.0 Å for O, 0.5 Å for Cu and 0.5 Å for Al", "note": "The lattice lengths are the unstrained crystal's, and the bare levels the strained film's.", "hse06_gap_eV": 3.5, "r2scan_rvv10_gap_without_spin_orbit_coupling_eV": 2.24, "spin_orbit_coupling_included": true, "bare_ionisation_energy_eV": 5.81, "bare_electron_affinity_eV": 2.31}, "fit": "6 cells of CuAlO₂(01-12) on 2 of CuAlTe₂(110), with [2-1-10] along [1-10], in 101.8 Å² and 264 atoms; the film is strained by +1.7% and +0.1% in the plane and −0.6% along its normal", "values": {"valence_offset_eV": -1.56, "conduction_offset_eV": -0.18, "work_of_separation_J_per_m2": 0.76, "shortest_distance_across_A": 1.85, "interface_dipole_eV": -1.07, "alignment": "staggered (type II), with the lower conduction edge in CuAlO₂ and the higher valence edge in CuAlTe₂"}, "standard_errors": {}, "definitions": {"valence_offset_eV": "The film's valence edge less the substrate's.", "conduction_offset_eV": "The film's conduction edge less the substrate's.", "work_of_separation_J_per_m2": "The energy to part the interface into two relaxed slabs, with the film still strained.", "shortest_distance_across_A": "The shortest distance between an atom of the substrate and one of the film.", "interface_dipole_eV": "How far joining raises the film's levels against the substrate's, from where a common vacuum level puts them."}, "search": ["the learned potential PET-MAD, with D3's dispersion, relaxed 32 placings, and has a work of separation of 0.75 J/m² for this one", "CuAlTe₂ ends, before relaxing and in one cell of its face, in CuAlTe₂, CuAlTe₂ at 2.2 Å", "CuAlO₂ ends, before relaxing and in one cell of its face, in O, CuAl at 0.5 Å, O at 1.0 Å, O at 2.4 Å"], "other_endings": [], "bonding": "shortest distance across 1.85 Å (O–Al, the film's atom first); contacts within 1.17 times their covalent radii and 0.7 Å of both atoms' shortest: O–Al 2.9 per nm² at 1.85–1.98 Å, Cu–Cu 2.9 per nm² at 2.58–2.99 Å, Cu–Al 1.0 per nm² at 2.60 Å, Cu–Te 3.9 per nm² at 2.72–2.79 Å", "structure": {"cell_A": [[4.933, 6.934, 0.0], [-9.745, 6.934, 0.0], [0.0, 0.0, 50.4]], "symbols": "Te Cu Al Te Te Cu Al Te Te Cu Al Te Te Cu Al Te Te Cu Al Te Te Cu Al Te Te Cu Al Te Te Cu Al Te Te Cu Al Te Te Cu Al Te Te Cu Al Te Te Cu Al Te Te Cu Al Te Te Cu Al Te Te Cu Al Te Te Cu Al Te Te Cu Al Te Te Cu Al Te O Cu Al O O Cu Al O O Cu Al O O Cu Al O O Cu Al O O Cu Al O O Cu Al O O Cu Al O O Cu Al O O Cu Al O O Cu Al O O Cu Al O O Cu Al O O Cu Al O O Cu Al O O Cu Al O O Cu Al O O Cu Al O O Cu Al O O Cu Al O O Cu Al O O Cu Al O O Cu Al O O Cu Al O O Cu Al O O Cu Al O O Cu Al O O Cu Al O O Cu Al O O Cu Al O O Cu Al O O Cu Al O O Cu Al O O Cu Al O O Cu Al O O Cu Al O O Cu Al O O Cu Al O O Cu Al O O Cu Al O O Cu Al O O Cu Al O O Cu Al O O Cu Al O O Cu Al O O Cu Al O O Cu Al O O Cu Al O", "substrate_atoms": 72, "positions_from_the_learned_potential_A": [[2.34, 6.09, 7.26], [-2.81, 7.24, 7.96], [1.87, 3.65, 8.05], [-0.09, 2.57, 6.92], [-1.19, 6.0, 9.43], [-0.84, 3.4, 9.21], [1.24, 7.01, 9.42], [-5.91, 9.62, 9.45], [0.06, 2.6, 11.51], [-7.25, 10.41, 11.49], [-2.42, 6.9, 11.55], [2.44, 6.05, 11.58], [-6.08, 9.5, 13.63], [1.26, 6.93, 13.67], [-1.2, 3.47, 13.67], [-1.17, 6.1, 13.71], [2.5, 6.1, 15.76], [-2.41, 6.93, 15.8], [-7.28, 10.4, 15.8], [-0.01, 2.57, 15.84], [-1.21, 6.04, 17.89], [-1.2, 3.47, 17.92], [1.26, 6.93, 17.92], [-6.04, 9.56, 17.96], [0.07, 2.6, 19.95], [-7.24, 10.36, 20.1], [-2.44, 6.97, 20.02], [2.5, 6.0, 20.03], [-6.01, 9.42, 22.14], [1.29, 6.96, 22.05], [-1.2, 3.5, 22.04], [-1.13, 6.11, 22.1], [2.21, 5.99, 24.22], [4.44, 7.2, 24.16], [-7.08, 10.35, 24.33], [0.08, 2.76, 24.18], [-5.0, 6.09, 7.26], [-0.4, 0.31, 7.96], [-0.53, 10.58, 8.05], [-2.5, 9.5, 6.92], [-3.59, 12.93, 9.43], [-3.25, 10.33, 9.21], [-6.09, 7.01, 9.42], [-3.5, 2.68, 9.45], [-2.35, 9.53, 11.51], [-4.85, 3.47, 11.49], [-4.82, 13.83, 11.55], [-4.9, 6.05, 11.58], [1.26, 9.5, 13.63], [-6.08, 6.93, 13.67], [-3.61, 10.4, 13.67], [-8.51, 6.1, 13.71], [-4.84, 6.1, 15.76], [-9.75, 6.93, 15.8], [0.06, 10.4, 15.8], [-2.41, 9.5, 15.84], [-3.62, 12.97, 17.89], [-3.61, 10.4, 17.92], [-6.08, 6.93, 17.92], [-3.63, 2.63, 17.96], [-2.33, 9.6, 19.99], [-4.81, 3.43, 20.15], [-4.78, 13.84, 20.08], [-4.88, 6.01, 20.07], [1.31, 9.5, 22.3], [-6.14, 6.84, 22.15], [-3.58, 10.42, 22.15], [-3.67, 13.05, 22.33], [-4.89, 6.02, 24.22], [-2.6, 6.99, 23.98], [-4.48, 3.36, 24.75], [-2.33, 9.51, 24.2], [-4.3, 10.11, 43.48], [-2.83, 9.06, 43.03], [-5.94, 9.53, 42.95], [-6.19, 11.45, 42.64], [-5.77, 9.41, 41.12], [-4.28, 8.36, 40.68], [-5.91, 11.26, 40.7], [2.06, 3.84, 40.23], [-5.57, 11.01, 38.85], [-4.09, 9.96, 38.36], [2.4, 3.6, 38.36], [-2.61, 8.9, 37.85], [-6.95, 10.27, 36.52], [-5.48, 9.21, 36.02], [-2.22, 8.63, 36.02], [-4.0, 8.15, 35.51], [3.05, 4.89, 34.18], [-5.22, 10.77, 33.67], [-3.61, 7.88, 33.67], [-3.74, 9.71, 33.16], [-3.21, 7.6, 31.84], [-6.61, 10.01, 31.33], [-3.35, 9.43, 31.33], [-5.13, 8.96, 30.82], [-3.0, 9.17, 29.45], [-6.4, 11.6, 28.96], [-4.78, 8.71, 28.97], [-4.93, 10.53, 28.48], [-4.46, 8.47, 27.03], [-2.93, 7.35, 26.49], [-4.55, 10.34, 26.65], [-6.29, 9.78, 25.91], [0.57, 6.64, 43.48], [2.05, 5.59, 43.03], [-1.06, 6.07, 42.95], [-1.31, 7.98, 42.64], [-0.89, 5.94, 41.12], [0.59, 4.89, 40.68], [-1.04, 7.79, 40.7], [-2.82, 7.31, 40.23], [-0.7, 7.55, 38.85], [0.78, 6.49, 38.36], [-2.47, 7.07, 38.36], [2.26, 5.44, 37.85], [-2.08, 6.8, 36.52], [-0.6, 5.74, 36.02], [2.65, 5.16, 36.02], [0.87, 4.68, 35.51], [-1.82, 8.36, 34.18], [-0.35, 7.3, 33.67], [1.27, 4.41, 33.67], [1.13, 6.24, 33.16], [1.66, 4.14, 31.84], [-1.74, 6.55, 31.33], [1.52, 5.97, 31.33], [-0.27, 5.5, 30.8], [1.87, 5.71, 29.46], [-1.53, 8.14, 28.93], [0.08, 5.25, 28.96], [-0.05, 7.1, 28.43], [0.44, 4.98, 27.1], [1.99, 3.92, 26.8], [0.3, 6.84, 26.56], [-1.38, 6.28, 26.04], [-7.59, 5.49, 43.48], [-6.11, 4.44, 43.03], [-4.29, 11.84, 42.95], [-9.48, 6.83, 42.64], [-4.12, 11.72, 41.12], [-2.64, 10.67, 40.68], [-9.2, 6.63, 40.7], [3.7, 6.16, 40.23], [-8.86, 6.39, 38.85], [-7.38, 5.34, 38.36], [4.04, 5.91, 38.36], [-5.9, 4.28, 37.85], [-5.31, 12.58, 36.52], [-3.83, 11.52, 36.02], [-5.51, 4.01, 36.02], [-2.36, 10.46, 35.51], [-0.24, 0.27, 34.18], [-8.51, 6.14, 33.67], [-1.96, 10.19, 33.67], [-7.03, 5.09, 33.16], [-1.57, 9.92, 31.84], [-4.96, 12.32, 31.33], [-6.64, 4.81, 31.33], [-3.49, 11.26, 30.83], [-6.29, 4.56, 29.49], [-9.7, 6.98, 29.02], [-3.14, 11.02, 29.01], [-8.23, 5.93, 28.58], [-2.76, 10.8, 27.18], [-1.23, 9.71, 26.74], [-7.95, 5.74, 26.76], [-4.6, 12.07, 26.13], [-2.72, 2.02, 43.48], [-1.24, 0.97, 43.03], [0.58, 8.38, 42.95], [-4.6, 3.36, 42.64], [0.75, 8.25, 41.12], [2.23, 7.2, 40.68], [-4.33, 3.17, 40.7], [-1.17, 9.62, 40.23], [-3.98, 2.92, 38.85], [-2.5, 1.87, 38.36], [-0.83, 9.38, 38.36], [-1.03, 0.81, 37.85], [-0.43, 9.11, 36.52], [1.04, 8.05, 36.02], [-0.63, 0.54, 36.02], [2.52, 6.99, 35.51], [-5.11, 3.73, 34.18], [-3.64, 2.68, 33.67], [2.91, 6.72, 33.67], [-2.16, 1.62, 33.16], [3.31, 6.45, 31.84], [-0.09, 8.86, 31.33], [-1.77, 1.34, 31.33], [1.38, 7.8, 30.82], [-1.43, 1.1, 29.48], [-4.82, 3.53, 28.99], [1.73, 7.54, 29.0], [-3.34, 2.47, 28.54], [2.1, 7.32, 27.14], [3.65, 6.23, 26.57], [-2.94, 2.19, 26.79], [0.37, 8.74, 25.96], [-5.94, 7.8, 43.48], [-4.47, 6.75, 43.03], [-7.58, 7.22, 42.95], [-7.83, 9.14, 42.64], [-7.41, 7.1, 41.12], [-5.93, 6.05, 40.68], [-7.56, 8.94, 40.7], [0.41, 1.53, 40.23], [-7.21, 8.7, 38.85], [-5.73, 7.65, 38.36], [0.75, 1.29, 38.36], [-4.26, 6.59, 37.85], [-8.59, 7.95, 36.52], [-7.12, 6.9, 36.02], [-3.86, 6.32, 36.02], [-5.65, 5.84, 35.51], [1.41, 2.58, 34.18], [-6.86, 8.46, 33.67], [-5.25, 5.56, 33.67], [-5.39, 7.4, 33.16], [-4.85, 5.29, 31.84], [-8.25, 7.7, 31.33], [-4.99, 7.12, 31.33], [-6.77, 6.66, 30.83], [-4.64, 6.88, 29.46], [-8.04, 9.31, 28.97], [-6.43, 6.4, 29.01], [-6.56, 8.27, 28.49], [-6.12, 6.14, 27.19], [-4.54, 5.1, 26.7], [-6.26, 7.96, 26.66], [-7.92, 7.45, 26.16], [-1.07, 4.33, 43.48], [0.4, 3.28, 43.03], [-2.71, 3.76, 42.95], [-2.96, 5.67, 42.64], [-2.54, 3.63, 41.12], [-1.06, 2.58, 40.68], [-2.68, 5.48, 40.7], [-4.46, 5.0, 40.23], [-2.34, 5.24, 38.85], [-0.86, 4.18, 38.36], [-4.12, 4.76, 38.36], [0.62, 3.12, 37.85], [-3.72, 4.49, 36.52], [-2.25, 3.43, 36.02], [1.01, 2.85, 36.02], [-0.77, 2.37, 35.51], [-3.47, 6.05, 34.18], [-1.99, 4.99, 33.67], [-0.38, 2.1, 33.67], [-0.52, 3.93, 33.16], [0.02, 1.83, 31.84], [-3.38, 4.24, 31.33], [-0.12, 3.66, 31.33], [-1.9, 3.19, 30.83], [0.23, 3.42, 29.47], [-3.18, 5.83, 28.93], [-1.54, 2.94, 29.01], [-1.71, 4.77, 28.45], [-1.19, 2.66, 27.16], [0.32, 1.54, 26.66], [-1.36, 4.53, 26.6], [-3.04, 3.83, 25.95]], "relaxed_positions_A": [[2.34, 6.09, 7.26], [-2.81, 7.24, 7.96], [1.87, 3.65, 8.05], [-0.09, 2.57, 6.92], [-1.19, 6.0, 9.43], [-0.84, 3.4, 9.21], [1.24, 7.01, 9.42], [-5.91, 9.62, 9.45], [0.06, 2.6, 11.51], [-7.25, 10.41, 11.49], [-2.42, 6.9, 11.55], [2.44, 6.05, 11.58], [-6.08, 9.5, 13.63], [1.26, 6.93, 13.67], [-1.2, 3.47, 13.67], [-1.17, 6.1, 13.71], [2.5, 6.1, 15.76], [-2.41, 6.93, 15.8], [-7.28, 10.4, 15.8], [-0.01, 2.57, 15.84], [-1.21, 6.04, 17.89], [-1.2, 3.47, 17.92], [1.26, 6.93, 17.92], [-6.04, 9.56, 17.96], [0.05, 2.61, 19.96], [-7.27, 10.38, 20.07], [-2.45, 6.97, 20.02], [2.49, 6.01, 20.05], [-6.05, 9.43, 22.13], [1.28, 6.98, 22.05], [-1.23, 3.51, 22.05], [-1.14, 6.13, 22.12], [2.2, 6.01, 24.25], [4.43, 7.21, 24.11], [-7.06, 10.36, 24.35], [0.06, 2.77, 24.22], [-5.0, 6.09, 7.26], [-0.4, 0.31, 7.96], [-0.53, 10.58, 8.05], [-2.5, 9.5, 6.92], [-3.59, 12.93, 9.43], [-3.25, 10.33, 9.21], [-6.09, 7.01, 9.42], [-3.5, 2.68, 9.45], [-2.35, 9.53, 11.51], [-4.85, 3.47, 11.49], [-4.82, 13.83, 11.55], [-4.9, 6.05, 11.58], [1.26, 9.5, 13.63], [-6.08, 6.93, 13.67], [-3.61, 10.4, 13.67], [-8.51, 6.1, 13.71], [-4.84, 6.1, 15.76], [-9.75, 6.93, 15.8], [0.06, 10.4, 15.8], [-2.41, 9.5, 15.84], [-3.62, 12.97, 17.89], [-3.61, 10.4, 17.92], [-6.08, 6.93, 17.92], [-3.63, 2.63, 17.96], [-2.34, 9.6, 19.99], [-4.82, 3.43, 20.13], [-4.8, 13.85, 20.07], [-4.89, 6.01, 20.08], [1.26, 9.51, 22.32], [-6.16, 6.86, 22.14], [-3.62, 10.43, 22.14], [-3.68, 13.07, 22.33], [-4.92, 6.07, 24.25], [-2.62, 7.01, 23.96], [-4.48, 3.38, 24.77], [-2.43, 9.52, 24.26], [-4.3, 10.11, 43.49], [-2.83, 9.06, 43.03], [-5.94, 9.54, 42.96], [-6.19, 11.45, 42.65], [-5.77, 9.41, 41.12], [-4.29, 8.36, 40.68], [-5.91, 11.26, 40.71], [2.06, 3.85, 40.23], [-5.57, 11.02, 38.85], [-4.09, 9.96, 38.36], [2.4, 3.61, 38.37], [-2.61, 8.9, 37.86], [-6.95, 10.27, 36.53], [-5.48, 9.21, 36.02], [-2.22, 8.63, 36.02], [-4.0, 8.15, 35.51], [3.05, 4.89, 34.19], [-5.22, 10.77, 33.68], [-3.61, 7.88, 33.68], [-3.75, 9.71, 33.17], [-3.21, 7.61, 31.84], [-6.61, 10.02, 31.33], [-3.35, 9.44, 31.33], [-5.13, 8.96, 30.83], [-2.99, 9.17, 29.48], [-6.39, 11.6, 28.96], [-4.77, 8.71, 28.97], [-4.92, 10.53, 28.48], [-4.43, 8.46, 27.06], [-2.91, 7.34, 26.5], [-4.51, 10.32, 26.63], [-6.27, 9.76, 25.91], [0.57, 6.64, 43.49], [2.05, 5.6, 43.03], [-1.06, 6.07, 42.96], [-1.31, 7.99, 42.65], [-0.89, 5.95, 41.12], [0.59, 4.89, 40.68], [-1.04, 7.79, 40.71], [-2.82, 7.31, 40.23], [-0.7, 7.55, 38.85], [0.78, 6.5, 38.36], [-2.48, 7.07, 38.37], [2.26, 5.44, 37.86], [-2.08, 6.8, 36.53], [-0.6, 5.74, 36.02], [2.65, 5.16, 36.02], [0.87, 4.68, 35.51], [-1.82, 8.36, 34.19], [-0.35, 7.3, 33.68], [1.27, 4.41, 33.68], [1.13, 6.24, 33.17], [1.66, 4.14, 31.84], [-1.74, 6.55, 31.33], [1.52, 5.97, 31.33], [-0.27, 5.5, 30.82], [1.88, 5.71, 29.48], [-1.53, 8.13, 28.93], [0.09, 5.25, 28.96], [-0.04, 7.1, 28.44], [0.47, 4.96, 27.12], [2.01, 3.89, 26.81], [0.33, 6.82, 26.56], [-1.35, 6.27, 26.06], [-7.59, 5.49, 43.49], [-6.12, 4.44, 43.03], [-4.29, 11.85, 42.96], [-9.48, 6.83, 42.65], [-4.12, 11.72, 41.12], [-2.64, 10.67, 40.68], [-9.2, 6.64, 40.71], [3.7, 6.16, 40.23], [-8.86, 6.39, 38.85], [-7.38, 5.34, 38.36], [4.04, 5.92, 38.37], [-5.9, 4.28, 37.86], [-5.31, 12.58, 36.53], [-3.83, 11.52, 36.02], [-5.51, 4.01, 36.02], [-2.36, 10.46, 35.51], [-0.24, 0.27, 34.19], [-8.51, 6.15, 33.68], [-1.96, 10.19, 33.68], [-7.03, 5.09, 33.17], [-1.57, 9.92, 31.84], [-4.96, 12.33, 31.33], [-6.64, 4.81, 31.33], [-3.49, 11.26, 30.85], [-6.28, 4.56, 29.51], [-9.71, 6.98, 29.0], [-3.13, 11.01, 29.01], [-8.23, 5.93, 28.6], [-2.73, 10.78, 27.2], [-1.19, 9.72, 26.76], [-7.93, 5.73, 26.77], [-4.58, 12.06, 26.16], [-2.72, 2.02, 43.49], [-1.24, 0.97, 43.03], [0.58, 8.38, 42.96], [-4.6, 3.36, 42.65], [0.75, 8.26, 41.12], [2.23, 7.21, 40.68], [-4.33, 3.17, 40.71], [-1.17, 9.62, 40.23], [-3.99, 2.93, 38.85], [-2.5, 1.87, 38.36], [-0.83, 9.38, 38.37], [-1.03, 0.82, 37.86], [-0.43, 9.11, 36.53], [1.04, 8.05, 36.02], [-0.64, 0.54, 36.02], [2.52, 7.0, 35.51], [-5.11, 3.74, 34.19], [-3.64, 2.68, 33.68], [2.91, 6.72, 33.68], [-2.16, 1.62, 33.17], [3.31, 6.45, 31.84], [-0.09, 8.86, 31.33], [-1.77, 1.35, 31.33], [1.38, 7.8, 30.84], [-1.42, 1.1, 29.5], [-4.81, 3.53, 29.0], [1.74, 7.54, 29.0], [-3.34, 2.47, 28.55], [2.12, 7.32, 27.16], [3.68, 6.23, 26.6], [-2.93, 2.18, 26.79], [0.37, 8.74, 25.98], [-5.95, 7.8, 43.49], [-4.47, 6.75, 43.03], [-7.58, 7.22, 42.96], [-7.83, 9.14, 42.65], [-7.41, 7.1, 41.12], [-5.93, 6.05, 40.68], [-7.56, 8.95, 40.71], [0.41, 1.54, 40.23], [-7.21, 8.7, 38.85], [-5.73, 7.65, 38.36], [0.75, 1.29, 38.37], [-4.26, 6.59, 37.86], [-8.6, 7.96, 36.53], [-7.12, 6.9, 36.02], [-3.86, 6.32, 36.02], [-5.65, 5.84, 35.51], [1.41, 2.58, 34.19], [-6.86, 8.46, 33.68], [-5.25, 5.57, 33.68], [-5.39, 7.4, 33.17], [-4.85, 5.3, 31.84], [-8.25, 7.7, 31.33], [-5.0, 7.13, 31.33], [-6.77, 6.66, 30.85], [-4.63, 6.88, 29.48], [-8.03, 9.3, 28.98], [-6.43, 6.41, 29.02], [-6.55, 8.26, 28.49], [-6.09, 6.11, 27.23], [-4.53, 5.07, 26.75], [-6.22, 7.93, 26.65], [-7.9, 7.44, 26.18], [-1.07, 4.33, 43.49], [0.4, 3.28, 43.03], [-2.71, 3.76, 42.96], [-2.96, 5.67, 42.65], [-2.54, 3.63, 41.12], [-1.06, 2.58, 40.68], [-2.69, 5.48, 40.71], [-4.46, 5.0, 40.23], [-2.34, 5.24, 38.85], [-0.86, 4.18, 38.36], [-4.12, 4.76, 38.37], [0.61, 3.13, 37.86], [-3.72, 4.49, 36.53], [-2.25, 3.43, 36.02], [1.01, 2.85, 36.02], [-0.77, 2.37, 35.51], [-3.47, 6.05, 34.19], [-1.99, 4.99, 33.68], [-0.38, 2.1, 33.68], [-0.52, 3.93, 33.17], [0.02, 1.83, 31.84], [-3.38, 4.24, 31.33], [-0.12, 3.66, 31.33], [-1.9, 3.19, 30.84], [0.24, 3.41, 29.48], [-3.17, 5.83, 28.94], [-1.53, 2.94, 29.01], [-1.7, 4.76, 28.46], [-1.18, 2.65, 27.18], [0.33, 1.52, 26.7], [-1.33, 4.52, 26.61], [-3.03, 3.84, 25.98]], "largest_force_eV_per_A": 0.036}, "run_times": ["structure search with the learned potential PET-MAD and D3 (264 atoms): 779 s on 16 vCPUs (AMD EPYC).", "r²SCAN+rVV10 potentials and edges of a bulk crystal in our DFT code, 2 runs (4 to 8 atoms): 5 to 8 s each on 16 vCPUs (AMD EPYC).", "HSE06 band edges of a bulk crystal in our DFT code, 2 runs (4 to 8 atoms): 6 to 17 s each on 16 vCPUs (AMD EPYC).", "r²SCAN+rVV10 relaxation of a slab in our DFT code, 3 runs (72 to 264 atoms): 64 to 1,025 s each on 16 vCPUs (AMD EPYC, Intel Xeon).", "r²SCAN+rVV10 single point of a slab in our DFT code, 3 runs (72 to 264 atoms): 56 to 672 s each on 16 vCPUs (AMD EPYC, Intel Xeon)."]}